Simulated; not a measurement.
{"property": "nucleation of a metal on a surface: a small cluster, flat against heaped", "metal": "Au", "atoms": 6, "substrate": "Rh(111)", "series": ["Au clusters on Rh(111), by the number of atoms", "Clusters of 6 atoms on Rh(111), by the metal", "Clusters of 6 Au atoms, by the substrate"], "slab": "The slab was cut from the bulk crystal, and its lowest 32 atoms are held. Its cell has 64 atoms.", "method": "Plane-wave PAW DFT, with a dipole correction, a 3×3 k-mesh and 0.15 eV of Gaussian smearing, from which the energies are extrapolated to none. PBEsol (cutoff 420 eV) chose the structures. r²SCAN+rVV10 (450 eV) and RPBE (420 eV) relaxed those again wherever they give a value, with no wider search. Each of these has its own lattice constant. In the DFT code each final energy had a search for lower electronic states with collinear spins, which doesn't try every magnetic order. There is no spin–orbit, zero-point or thermal term, and no vibrations were calculated. The free atom is in each method's lowest state, which needn't be the real atom's.", "search": "The learned potentials PET-MAD-S v1.6.0 and PET-OMat-S v1.0.0 (with D3) relaxed 200 random, grown and altered starts, and any that split or came within 4.3 Å of its periodic image was dropped. PBEsol at 420 eV on a 2×2 k-mesh shifted off Γ began to relax 21 of their low structures, and went on with 7, of which 2 had the full settings. A potential also chose some of the relaxations' steps, but every structure here ends on DFT's own forces (at most 0.06 eV/Å, or 0.08 in the other relaxed methods).", "definitions": "A cluster is heaped if an atom sits on top of others, or stands over 1.2 Å above one and clearly further from the slab, so an upright one counts. Any other is called flat, and can be tilted, puckered or even three-dimensional. Either may be a saddle. One under which a bond of the slab has parted counts apart, as reacted. Reactions, alloying and defects weren't searched for. But for their difference, the energies are of the lower of flat and heaped, and a positive binding is a gain.", "known_errors": "This method missed our own marks against measurements. In r²SCAN+rVV10, dimers' binding on metals had a median error of 47% (0.09 eV; always guessing the measured median gives 34%), too strong in 6 of 14, with the right sign in 10 of 11 changes over 0.1 eV. Lone atoms' binding, nearly all on metals, had a median error of 26% (0.53 eV; always guessing the measured median gives 15%), too strong in 21 of 26, with the right sign in 48 of 62 changes over 0.1 eV. Whether the flat cluster of six is the lower gave the observed wetting in 50 of 59 pairs, and wrongly said 'wets' in 9 and 'does not wet' in 0, while guessing that metals alone are wetted gets 50. No nitride, silica or passivated face was among these. A search of twice the effort from another seed, on 25 random pairs of this sort, ended over 0.1 eV lower for 8 of 129 structures and as much higher for 1 (by at most 1.2 eV, or 11% of that one's binding against free atoms). It found 6 forms that the first hadn't, and missed 3. With a denser mesh (and a metal one layer thicker) or a wider sheet, the binding per atom of 12 clusters of four against free atoms moved by at most 0.09 eV (2%). Heaped less flat moved by at most 0.11 eV (10% of its mean size), but for one case whose new search missed the lowest heap, by 2.0 eV.", "doubts": ["Some of these results are doubtful; see the notes after them."], "energies_eV": {"heaped less flat, for the whole cluster (positive if flat is lower)": {"PBEsol": 0.61, "r²SCAN+rVV10": 0.63, "RPBE": 0.46}, "binding per atom, against lone adatoms": {"PBEsol": 0.33, "r²SCAN+rVV10": 0.31, "RPBE": 0.13}, "binding of the last atom, against a lone adatom": {"PBEsol": 0.55, "r²SCAN+rVV10": 0.54, "RPBE": 0.27}, "energy per atom over the bulk metal": {"PBEsol": 0.03, "r²SCAN+rVV10": 0.04, "RPBE": -0.12}, "binding per atom, against free atoms": {"PBEsol": 3.7, "r²SCAN+rVV10": 3.78, "RPBE": 2.58}, "binding against two clusters, of 4 and 2 atoms": {"PBEsol": 0.84, "r²SCAN+rVV10": 0.84, "RPBE": 0.43}, "binding against two clusters, of 3 and 3 atoms": {"PBEsol": 0.84, "r²SCAN+rVV10": 0.79, "RPBE": 0.26}}, "agreement_on_the_sign": {"heaped less flat, for the whole cluster (positive if flat is lower)": "all 3 methods agree", "binding per atom, against lone adatoms": "all 3 methods agree"}, "structures_in_PBEsol": {"surface_cell_ang": [[10.69, 0.0], [5.35, 9.26]], "flat": {"shape": "planar", "raised_atoms": 0, "distances_between_neighbours_ang": [2.74, 2.74, 2.74, 2.74, 2.74, 2.74, 2.83, 2.83, 2.83], "each_atom's_nearest_in_the_slab_ang": ["Rh 2.75, Rh 2.75, Rh 2.82", "Rh 2.65, Rh 2.71, Rh 2.71", "Rh 2.65, Rh 2.71, Rh 2.71", "Rh 2.75, Rh 2.75, Rh 2.82", "Rh 2.65, Rh 2.71, Rh 2.71", "Rh 2.75, Rh 2.75, Rh 2.82"], "heights_over_the_clean_slab's_highest_atom_but_H_ang": [2.29, 2.19, 2.19, 2.29, 2.19, 2.29], "largest_move_of_a_slab_atom_but_H_ang": 0.05, "bader_charge_e": -0.61, "atoms'_Hirshfeld_moments_muB": [0.0, 0.0, 0.0, 0.0, 0.0, 0.0], "moment_of_the_cell_muB": 0.0, "work_function_eV": 4.87, "binding_within_the_cluster_lifted_off_and_frozen_eV": 12.76, "binding_of_that_frozen_cluster_to_the_slab_eV": 9.47, "distance_to_its_periodic_image_ang": 5.2, "atoms_from_its_middle_ang": ["Au 0.00 -1.63 0.05", "Au 2.74 -1.58 -0.05", "Au 0.00 3.16 -0.05", "Au -1.41 0.82 0.05", "Au -2.74 -1.58 -0.05", "Au 1.41 0.82 0.05"], "nearest_slab_atoms_ang": ["Rh 0.00 4.66 -2.24", "Rh 4.04 -2.33 -2.24", "Rh -4.04 -2.33 -2.24", "Rh 2.72 0.02 -2.24", "Rh -1.34 -2.36 -2.24", "Rh -2.72 0.02 -2.24", "Rh 1.38 2.34 -2.24", "Rh -1.38 2.34 -2.24", "Rh 1.34 -2.36 -2.24", "Rh 0.00 0.00 -2.25"]}, "heaped": {"shape": "three-dimensional", "raised_atoms": 1, "distances_between_neighbours_ang": [2.64, 2.72, 2.72, 2.77, 2.78, 2.78, 2.84, 2.84, 2.9, 2.9], "each_atom's_nearest_in_the_slab_ang": ["Rh 2.63, Rh 2.77, Rh 2.79", "Rh 2.63, Rh 2.74, Rh 2.74", "Rh 2.63, Rh 2.77, Rh 2.79", "Rh 2.63, Rh 2.71, Rh 2.77", "Rh 3.69", "Rh 2.63, Rh 2.71, Rh 2.77"], "heights_over_the_clean_slab's_highest_atom_but_H_ang": [2.23, 2.18, 2.23, 2.21, 3.55, 2.21], "largest_move_of_a_slab_atom_but_H_ang": 0.07, "bader_charge_e": -0.6, "atoms'_Hirshfeld_moments_muB": [0.0, 0.0, 0.0, 0.0, 0.0, 0.0], "moment_of_the_cell_muB": 0.0, "work_function_eV": 5.09, "binding_within_the_cluster_lifted_off_and_frozen_eV": 11.96, "binding_of_that_frozen_cluster_to_the_slab_eV": 9.66, "distance_to_its_periodic_image_ang": 5.8, "atoms_from_its_middle_ang": ["Au 2.43 -0.71 -0.21", "Au 0.00 -2.30 -0.26", "Au -2.43 -0.71 -0.20", "Au -1.39 1.88 -0.22", "Au 0.00 -0.04 1.11", "Au 1.39 1.88 -0.22"], "nearest_slab_atoms_ang": ["Rh -1.33 -1.41 -2.48", "Rh 1.33 -1.41 -2.48", "Rh 0.00 -3.75 -2.44", "Rh -1.34 3.31 -2.44", "Rh 1.34 3.31 -2.44", "Rh 2.71 0.96 -2.41", "Rh -2.71 0.96 -2.41", "Rh 0.00 0.95 -2.44", "Rh 4.02 -1.38 -2.39", "Rh -4.02 -1.38 -2.39"]}}, "lone_adatom": {"binding_against_the_free_atom_eV": {"PBEsol": 3.37, "r²SCAN+rVV10": 3.47, "RPBE": 2.45}, "in_PBEsol": {"each_atom's_nearest_in_the_slab_ang": ["Rh 2.64, Rh 2.64, Rh 2.64"], "heights_over_the_clean_slab's_highest_atom_but_H_ang": [2.13], "largest_move_of_a_slab_atom_but_H_ang": 0.04, "bader_charge_e": -0.15, "atoms'_Hirshfeld_moments_muB": [0.0], "moment_of_the_cell_muB": 0.0, "work_function_eV": 5.03}}, "free_atom's_unpaired_electrons": {"PBEsol": 1.0, "r²SCAN+rVV10": 1.0, "RPBE": 1.0}, "bulk_metal_cohesive_energy_eV": {"PBEsol": 3.73, "r²SCAN+rVV10": 3.82, "RPBE": 2.46}, "clean_slab_in_PBEsol": {"work_function_eV": 5.29}, "other_runs": "Those of the lone adatom, the clean slab and the other references are in this pair's record of two atoms, and each smaller cluster's in its own.", "notes_on_the_results": {"doubts": ["With 4, 5 and 6 Au a learned potential gave a lower structure that came too near its periodic image, such as an endless chain, so a larger cell may hold a lower and longer shape.", "The clean slab is magnetic in r²SCAN+rVV10, which may be an artefact, and the energies there include whatever of that magnetism the metal quenches."]}, "run_times": ["search for a cluster's structures on the learned potential PET-MAD-S v1.6.0 (70 atoms): 441 s on 8 vCPUs (AMD EPYC).", "search for a cluster's structures on the learned potential PET-OMat-S v1.0.0 (70 atoms): 194 s on 8 vCPUs (AMD EPYC).", "PBEsol points of a first look at a cluster (first steps chosen on PET-MAD-S v1.6.0, corrected to them), in the DFT code, 13 runs (70 atoms): 62 to 225 s each on 8 vCPUs (AMD EPYC, AMD EPYC 9755, Intel Xeon).", "PBEsol points of a first look at a cluster (first steps chosen on PET-OMat-S v1.0.0, corrected to them), in the DFT code, 8 runs (70 atoms): 61 to 220 s each on 8 vCPUs (AMD EPYC, AMD EPYC 9755, Intel Xeon).", "PBEsol points that relax a cluster (first steps chosen on PET-MAD-S v1.6.0, corrected to them), in the DFT code (70 atoms): 115 s on 8 vCPUs (AMD EPYC).", "PBEsol points that relax a cluster, with the search for lower states (first steps chosen on PET-OMat-S v1.0.0, corrected to them), in the DFT code (70 atoms): 1,041 s on 16 vCPUs (Intel Xeon).", "PBEsol points that relax a cluster, with the search for lower states (first steps chosen on PET-MAD-S v1.6.0, corrected to them), in the DFT code (70 atoms): 274 s on 16 vCPUs (AMD EPYC).", "r²SCAN+rVV10 points that relax a cluster, with the search for lower states (first steps chosen on PET-OMat-S v1.0.0, corrected to them), in the DFT code (70 atoms): 467 s on 16 vCPUs (AMD EPYC).", "RPBE points that relax a cluster, with the search for lower states (first steps chosen on PET-OMat-S v1.0.0, corrected to them), in the DFT code (70 atoms): 485 s on 16 vCPUs (AMD EPYC).", "PBEsol single points of a cluster lifted off its slab, with the search for lower states, in the DFT code, 2 runs (6 atoms): 66 to 67 s each on 8 vCPUs (Intel Xeon).", "r²SCAN+rVV10 points that relax a cluster, with the search for lower states (first steps chosen on PET-MAD-S v1.6.0, corrected to them), in the DFT code (70 atoms): 1,022 s on 16 vCPUs (AMD EPYC).", "RPBE points that relax a cluster, with the search for lower states (first steps chosen on PET-MAD-S v1.6.0, corrected to them), in the DFT code (70 atoms): 417 s on 16 vCPUs (AMD EPYC)."]}